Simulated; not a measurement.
{"formula": "HgAu2Cl8", "space_group": "C2/c", "property": "orbital make-up of the electronic states", "method": {"name": "r²SCAN+rVV10, with Löwdin's projections of the states", "program": "our DFT code", "known_error": "In our tests on 61 crystals, our DFT code and VASP agreed within 0.05 eV on a centre and 1 point on a share nine times in ten, but another choice of orbitals often changes a share by 10 to 60% of itself, and typically moves a centre by 0.1 eV, or by 0.3 for an early metal's d and 0.7 for a metal's p."}, "notes": ["Our DFT code projects the states on free atoms' orbitals, made orthogonal by Löwdin's method, and our own script averages over energy, so counts and shares are approximate.", "A shell's centre is the mean energy of the middle 80% of its filled states, over all its element's atoms, and its marks are the means around their 10% and 90% points. Its count includes its share of the bonds, so a formally empty shell has one too.", "Energies are from the valence-band top, and states are counted down to −12 eV, or −17 for Hg 5d and Cl 3p. A shell may have gaps between its marks, so its centre is a mean and needn't be a level. Weight in a distant band can pull a mark far out, and the centre too.", "The shares of the highest filled and the lowest empty state are means over any states that are degenerate with them. Those within 0.3 eV can differ, since a flatter band nearby can outweigh that state.", "The rest of the states lies in shells that aren't named, such as most elements' outer s, or in no orbital, as between the atoms. Most metals' empty p shells aren't projected on, so their neighbours' counts and shares take in part of that weight.", "These states are calculated without spin–orbit coupling, which would split Au 5d and Hg 5d.", "The remaining notes are on the crystal's structure and ground state.", "In our tests on compounds of Rh, Ir, Pd, Pt or Au with oxygen or a halogen, the gap in r²SCAN+rVV10 was typically 30 to 50% narrower than HSE06's, which may itself be too wide."], "values": {"filled_shells": {"Hg 5d": {"electrons_per_atom": 10.0, "centre_eV": -5.24, "lower_mark_eV": -5.9, "upper_mark_eV": -3.3}, "Au 5d": {"electrons_per_atom": 9.0, "centre_eV": -3.69, "lower_mark_eV": -5.6, "upper_mark_eV": -1.1}, "Cl 3p": {"electrons_per_atom": 5.4, "centre_eV": -1.9, "lower_mark_eV": -5.0, "upper_mark_eV": -0.2}}, "shares_within_0.3_eV_of_the_valence_band_top_percent": {"Cl 3p": 87, "Au 5d": 10, "Hg 5d": 3, "the rest": 1}, "shares_within_0.3_eV_of_the_conduction_band_bottom_percent": {"Cl 3p": 63, "Au 5d": 32, "the rest": 5}, "shares_of_the_highest_filled_state_percent": {"Cl 3p": 83, "Au 5d": 14, "Hg 5d": 3, "the rest": 1}, "shares_of_the_lowest_empty_state_percent": {"Cl 3p": 62, "Au 5d": 33, "the rest": 5}}, "structure": {"cell": {"a": 17.017, "b": 7.342, "c": 12.266, "beta": 130.73}, "sites": [["Hg", "4e", 0, 0.2682, 0.25], ["Au", "8f", 0.2486, 0.4117, 0.3619], ["Cl", "8f", 0.0977, 0.3088, 0.1465], ["Cl", "8f", 0.1013, 0.0193, 0.9237], ["Cl", "8f", 0.1566, 0.496, 0.4339], ["Cl", "8f", 0.1589, 0.1856, 0.7016]], "relaxed_in": "r²SCAN+rVV10", "starting_structure": "a guess, made by putting other elements into another crystal's structure, and relaxing or resizing it with learned potentials"}, "ground_state": {"method": "r²SCAN+rVV10", "program": "our DFT code", "energy_above_hull_meV_per_atom": 0, "magnetic_order": "none"}, "run_times": {"this_property": ["Our DFT code, r²SCAN+rVV10 single point with density of states (22 atoms, 4×4×4 k-mesh, 9×9×9 k-mesh for the density of states): 3.1 min on 16 vCPUs (Intel Xeon)."]}}